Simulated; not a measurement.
{"series": "Adsorption of HNMe2 on H-ended Si", "what_changes": "the face", "about": "These values are gathered from the members' own records, and the series may have further members that aren't given here. A pair of members is compared in the methods that have both. The methods disagree on it if two put it in opposite orders, each by more than any stated margin, and it's otherwise too close to tell if one is within that margin. Signs are counted likewise. A percentage is null where the mean size is within the margin. Agreement between methods doesn't show that they're right.", "quantities": [{"quantity": "adsorption energy, in eV", "methods_and_checks": ["Plane-wave PAW DFT, with one adsorbate in a periodic slab's cell. A learned potential proposed the poses, r²SCAN+rVV10 relaxed the best, and the other functionals took its lowest structure, which they relaxed again on metals and left as it was elsewhere, so another form may be lower in them. Each value is for the lowest structure found in which the adsorbate stays whole, counted from the clean slab and the free adsorbate, and is negative for binding. A member that reacted in every start, or in effect in its lowest structure, is missing. Reactions weren't searched for and no barrier was calculated, so a member with no remark on a lower product may be only metastable too. Members can also differ in their cell, as each one's coverage shows, and unlike surfaces in their slab's thickness and in how fully they're ended."], "members": [{"member": "Si(100)-(2×1), with one H on each dimer atom", "note": "0.8 per nm²; no bond to the surface; its class is unchecked against measurements", "r²SCAN+rVV10": -0.31, "rev-vdW-DF2": -0.3, "RPBE-D3": -0.29, "HSE06-D3": -0.34, "ωB97M-V": -0.37}, {"member": "Si(110), with one H on each top Si atom", "note": "0.8 per nm²; no bond to the surface; its class is unchecked against measurements", "r²SCAN+rVV10": -0.33, "rev-vdW-DF2": -0.33, "RPBE-D3": -0.3, "HSE06-D3": -0.34, "ωB97M-V": -0.39}, {"member": "Si(111), with one H on each top Si atom", "note": "0.9 per nm²; no bond to the surface; its class is unchecked against measurements", "r²SCAN+rVV10": -0.27, "rev-vdW-DF2": -0.27, "RPBE-D3": -0.25, "HSE06-D3": -0.31, "ωB97M-V": -0.33}], "agreement": {"margin": 0.05, "all methods": {"on_each_member's_sign": {"agree": 3, "disagree": 0}, "on_each_pair's_order": {"agree": 0, "disagree": 0, "too_close_to_tell": 3}}, "rev-vdW-DF2 against r²SCAN+rVV10": {"on_each_member's_sign": {"agree": 3, "disagree": 0}, "on_each_pair's_order": {"agree": 1, "disagree": 0, "too_close_to_tell": 2}, "mean_difference": 0.00333, "mean_absolute_difference_as_percent_of_the_mean_size": 1.1, "mean_absolute_difference_in_changes_between_members_as_percent_of_their_mean_size": null}, "RPBE-D3 against r²SCAN+rVV10": {"on_each_member's_sign": {"agree": 3, "disagree": 0}, "on_each_pair's_order": {"agree": 0, "disagree": 0, "too_close_to_tell": 3}, "mean_difference": 0.0233, "mean_absolute_difference_as_percent_of_the_mean_size": 7.7, "mean_absolute_difference_in_changes_between_members_as_percent_of_their_mean_size": null}, "HSE06-D3 against r²SCAN+rVV10": {"on_each_member's_sign": {"agree": 3, "disagree": 0}, "on_each_pair's_order": {"agree": 0, "disagree": 0, "too_close_to_tell": 3}, "mean_difference": -0.0267, "mean_absolute_difference_as_percent_of_the_mean_size": 8.8, "mean_absolute_difference_in_changes_between_members_as_percent_of_their_mean_size": null}, "ωB97M-V against r²SCAN+rVV10": {"on_each_member's_sign": {"agree": 3, "disagree": 0}, "on_each_pair's_order": {"agree": 1, "disagree": 0, "too_close_to_tell": 2}, "mean_difference": -0.06, "mean_absolute_difference_as_percent_of_the_mean_size": 19.8, "mean_absolute_difference_in_changes_between_members_as_percent_of_their_mean_size": null}}}]}